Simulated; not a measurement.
{"material": "P-4m2 AlGaAs₂(100) [zincblende (110)] on I4₁/amd CaCrO₄(101)", "family": "junctions of semiconductors and insulators", "design": {"substrate": "CaCrO4", "film": "AlGaAs2", "fit": 1}, "method": "One abrupt interface between two stoichiometric slabs in vacuum, at 0 K, with the film strained to the substrate. Indices are on the axes of each space group's standard setting. Each crystal was relaxed beforehand in r²SCAN+rVV10 in VASP. The learned potential PET-MAD ranked its faces and endings, and with D3 chose the arrangement, and but for magnetic metals and some other magnets set the film's thinning and inner displacements and each slab's far face, which DFT holds as they are. r²SCAN+rVV10 in our DFT code (PAW, 480 eV, dipole correction) relaxed up to 6 Å on each side of the interface, and the same atoms of each slab alone, for up to three pairs of endings. The values are those of the pair with the highest work of separation less the cost of its two cuts, which is the potential's less what the bare slabs gain in DFT. Band edges are those of the unstrained bulk crystals in HSE06, plus any spin–orbit shift from r²SCAN in VASP, lined up by the atoms' potentials in each slab's middle, and followed to the interface along any field there.", "check_against_measurements": {"summary": "The valence offsets were compared with published measurements on 103 pairs, whatever face was measured, and the conduction offsets on 40, many of them derived from measured gaps. They were 0.91 and 0.93 eV off (root mean square). Half of the valence offsets were within 0.38 eV, but 19 missed by over 1 eV, and the worst by 3.9 eV. Sorted afterwards, those with a face that is said to be made neutral by a partly filled plane, or with a warning of a field, did no better than predicting no change, and those with a gap of over 6 eV were about 1.2 eV off. The work and the dipole are unchecked. About a fifth of the library was added after this comparison: most of its magnets, ordered alloys and semimetals, every crystal of over 24 atoms, and those with Pr, Nd or a noble gas.", "properties": {"valence offset": {"bar": "missed, with a mean error in a change of 0.92 eV, against a bar of 0.35 and 1.76 for predicting no change", "least_change_taken_as_resolved": "0.95 eV"}, "conduction offset": {"bar": "missed, with a mean error in a change of 0.70 eV, against a bar of 0.35 and 1.42 for predicting no change", "least_change_taken_as_resolved": "0.95 eV"}}}, "known_limit": "Our DFT code often warns that a k-mesh, which is shifted off Γ, lacks the crystal's symmetry. For 107 bulk crystals with that warning, the HSE06 gaps were within 0.1 eV of VASP's. Its effect on the slabs is untested.", "warnings": ["Under this face, AlGaAs₂'s ordered cell has planes with unlike shares of Ga and Al, where a random alloy's are alike. So its bare levels and the values belong to this ordering and ending, and needn't be the alloy's.", "AlGaAs₂ is a small ordered cell, which stands for a crystal whose mixed atoms are usually disordered. Its gap and band edges may differ from a random one's by a few tenths of an eV.", "Nothing tests how far the two crystals would react in time, or whether this interface could be grown. Other faces, endings or oxygen contents can give very different values."], "caution": "Some of these results are doubtful; see the notes after them.", "substrate": {"formula": "CaCrO4", "space_group": "I4_1/amd", "lattice_lengths_A": [7.217, 7.217, 6.256], "face": "(101)", "cells_in_the_ending": 1, "outer_planes_before_relaxing": "O, CrO at 1.7 Å, O₂ at 2.4 Å, Ca at 2.8 Å", "on_the_relaxed_bare_face": "each element's outermost atom lies at a depth of 0.0 Å for O, 1.5 Å for Cr and 2.7 Å for Ca", "hse06_gap_eV": 3.56, "r2scan_rvv10_gap_without_spin_orbit_coupling_eV": 2.47, "spin_orbit_coupling_included": false, "bare_ionisation_energy_eV": 9.73, "bare_electron_affinity_eV": 6.17}, "film": {"formula": "AlGaAs2", "space_group": "P-4m2", "lattice_lengths_A": [3.996, 3.996, 5.672], "face": "(100)", "cells_in_the_ending": 1, "outer_planes_before_relaxing": "AlAs, GaAs at 2.0 Å", "on_the_relaxed_bare_face": "each element's outermost atom lies at a depth of 0.0 Å for As, 0.7 Å for Al and 2.1 Å for Ga", "note": "The lattice lengths are the unstrained crystal's, and the bare levels the strained film's.", "hse06_gap_eV": 1.75, "r2scan_rvv10_gap_without_spin_orbit_coupling_eV": 1.46, "spin_orbit_coupling_included": true, "bare_ionisation_energy_eV": 5.44, "bare_electron_affinity_eV": 3.69}, "fit": "3 cells of AlGaAs₂(100) on 2 of CaCrO₄(101), with [011] along [010], in 68.9 Å² and 168 atoms; the film is strained by +4.0% and −2.5% in the plane and −0.4% along its normal", "values": {"valence_offset_eV": 3.24, "conduction_offset_eV": 1.43, "work_of_separation_J_per_m2": 0.96, "shortest_distance_across_A": 1.8, "interface_dipole_eV": -1.05, "alignment": "staggered (type II), with the lower conduction edge in CaCrO₄ and the higher valence edge in AlGaAs₂"}, "standard_errors": {"valence_offset_eV": 0.2, "conduction_offset_eV": 0.2, "interface_dipole_eV": 0.2}, "definitions": {"valence_offset_eV": "The film's valence edge less the substrate's.", "conduction_offset_eV": "The film's conduction edge less the substrate's.", "work_of_separation_J_per_m2": "The energy to part the interface into two relaxed slabs, with the film still strained.", "shortest_distance_across_A": "The shortest distance between an atom of the substrate and one of the film.", "interface_dipole_eV": "How far joining raises the film's levels against the substrate's, from where a common vacuum level puts them.", "standard_errors": "Rough allowances for tied endings, a field in a slab, charge in r²SCAN's bands or a semimetal's gap on the k-mesh. They aren't statistical, and leave out the method's own error."}, "search": ["the learned potential PET-MAD, with D3's dispersion, relaxed 64 placings of 4 pairs of endings, and has a work of separation of 1.07 J/m² for this one", "CaCrO₄ ends, before relaxing and in one cell of its face, in O, CrO at 1.7 Å, O₂ at 2.4 Å, Ca at 2.8 Å", "AlGaAs₂ ends, before relaxing and in one cell of its face, in AlAs, GaAs at 2.0 Å", "AlGaAs₂'s indices are on its ordered cell's axes, and its (100) is the (110) face of its parent zincblende"], "other_endings": ["in the same DFT with CaCrO₄ ending in Ca, O₂ at 0.4 Å, O at 0.7 Å, CrO at 1.1 Å, which ranks 0.18 J/m² behind: valence offset +3.24 eV, conduction offset +1.43 eV, dipole +1.88 eV and work of separation 0.72 J/m², with a bare ionisation energy of 6.81 eV for CaCrO₄ and Al–O nearest across (its joined cell's furthest atom, of O, moved 1.04 Å; less sure, for charge in r²SCAN's own bands)", "in the same DFT with AlGaAs₂ ending in GaAs, AlAs at 2.0 Å, which ranks 0.37 J/m² behind: valence offset +3.28 eV, conduction offset +1.47 eV, dipole −0.92 eV and work of separation 0.59 J/m², with a bare ionisation energy of 5.53 eV for AlGaAs₂ and Ga–O nearest across (its joined cell's furthest atom, of Ga, moved 0.64 Å; less sure, for charge in r²SCAN's own bands)"], "bonding": "shortest distance across 1.80 Å (Al–O, the film's atom first); contacts within 1.17 times their covalent radii and 0.7 Å of both atoms' shortest: Al–O 4.4 per nm² at 1.80–1.87 Å, As–Ca 2.9 per nm² at 3.35–3.44 Å", "structure": {"cell_A": [[-4.351, 5.758, 0.0], [-7.62, -5.758, 0.0], [0.0, 0.0, 57.6]], "symbols": "O Cr O O O Ca Ca O O O O Cr Cr O O O O Ca Ca O O O O Cr Cr O O O O Ca Ca O O O O Cr Cr O O O O Ca Ca O O O Cr O O Cr O O O Ca Ca O O O O Cr Cr O O O O Ca Ca O O O O Cr Cr O O O O Ca Ca O O O O Cr Cr O O O O Ca Ca O O O Cr O Ga As Al As Ga As Al As Ga As Al As Ga As Al As Ga As Al As Ga As Al As Ga As Al As Ga As Al As Ga As Al As Ga As Al As Ga As Al As Ga As Al As Ga As Al As Ga As Al As Ga As Al As Ga As Al As Ga As Al As Ga As Al As", "substrate_atoms": 96, "positions_from_the_learned_potential_A": [[-7.11, -0.85, 7.02], [-6.84, -0.64, 8.56], [-5.55, 0.34, 8.75], [-2.21, -0.0, 9.33], [-4.95, 3.63, 9.33], [-3.93, 1.55, 9.73], [-8.36, -1.79, 10.95], [-10.14, -0.25, 11.36], [-7.36, -3.93, 11.35], [-2.69, 2.49, 11.62], [-6.76, -0.59, 12.03], [-5.45, 0.4, 12.1], [-2.46, 2.67, 13.24], [-8.77, -2.11, 13.36], [-5.17, 0.62, 13.69], [-3.76, 3.33, 14.01], [-2.18, 1.24, 14.01], [-7.07, -0.82, 14.43], [-4.07, 1.44, 15.61], [-7.39, -2.7, 16.03], [-8.96, -0.61, 16.03], [-5.97, 0.01, 16.36], [-2.4, 2.71, 16.7], [-8.7, -2.05, 16.79], [-5.71, 0.21, 17.98], [-4.39, 1.2, 18.07], [-8.44, -1.85, 18.42], [-1.04, 0.86, 18.74], [-3.81, 4.52, 18.74], [-2.72, 2.47, 19.16], [-7.34, -1.03, 20.34], [-3.03, 0.59, 20.76], [-4.61, 2.68, 20.76], [-9.24, -2.46, 21.08], [-5.65, 0.26, 21.39], [-4.33, 1.24, 21.51], [-9.04, -2.28, 22.68], [-7.78, -1.23, 22.81], [-4.1, 1.38, 23.15], [-10.4, -1.71, 23.39], [-8.73, -3.72, 23.43], [-6.07, 0.01, 23.68], [-2.87, 2.12, 25.08], [-5.0, 3.36, 25.25], [-1.61, 0.05, 25.48], [-9.05, -2.0, 25.74], [-7.68, -1.17, 25.98], [-7.39, -1.19, 27.6], [-1.13, -0.85, 7.02], [-0.85, -0.64, 8.56], [-7.18, -5.42, 8.75], [-8.19, -0.0, 9.33], [-6.58, -2.12, 9.33], [-9.92, 1.55, 9.73], [-2.37, -1.79, 10.95], [-4.15, -0.25, 11.36], [-5.73, 1.83, 11.35], [-4.33, -3.27, 11.62], [-5.12, 5.17, 12.03], [-11.44, 0.4, 12.1], [-4.09, -3.09, 13.24], [-2.79, -2.11, 13.36], [-11.16, 0.62, 13.69], [-5.39, -2.43, 14.01], [-8.16, 1.24, 14.01], [-5.43, 4.94, 14.43], [-10.06, 1.44, 15.61], [-5.75, 3.06, 16.03], [-2.98, -0.61, 16.03], [-7.61, -5.75, 16.36], [-4.03, -3.05, 16.7], [-7.07, 3.71, 16.79], [-11.7, 0.21, 17.98], [-10.38, 1.2, 18.07], [-6.81, 3.9, 18.42], [-7.03, 0.86, 18.74], [-5.45, -1.23, 18.74], [-8.7, 2.47, 19.16], [-5.71, 4.73, 20.34], [-9.02, 0.59, 20.76], [-6.25, -3.08, 20.76], [-3.25, -2.46, 21.08], [-11.61, 0.27, 21.4], [-10.31, 1.25, 21.52], [-3.0, -2.22, 22.67], [-1.7, -1.23, 22.74], [-10.08, 1.42, 23.16], [-4.28, -1.56, 23.48], [-7.08, 2.13, 23.47], [-4.38, 5.72, 23.69], [-4.55, -3.36, 25.1], [-6.38, -1.87, 25.24], [-7.78, 0.38, 25.41], [-3.01, -2.01, 26.74], [-5.81, 4.35, 26.25], [-4.78, 4.51, 27.55], [-9.69, 0.06, 49.88], [-7.68, -1.12, 50.58], [-7.53, -2.39, 48.46], [-5.5, -3.83, 48.35], [-9.7, 0.46, 46.36], [-7.66, -1.0, 46.4], [-7.52, -2.4, 44.39], [-5.48, -3.84, 44.39], [-9.71, 0.47, 42.4], [-7.67, -0.97, 42.4], [-7.52, -2.4, 40.41], [-5.48, -3.84, 40.41], [-9.71, 0.47, 38.42], [-7.67, -0.97, 38.42], [-7.52, -2.4, 36.43], [-5.48, -3.84, 36.43], [-9.71, 0.47, 34.45], [-7.67, -0.97, 34.44], [-7.53, -2.46, 32.51], [-5.47, -3.85, 32.44], [-9.69, 0.49, 30.35], [-7.68, -0.99, 30.63], [-7.5, -2.55, 28.78], [-5.52, -3.95, 28.27], [-1.71, 0.06, 49.88], [-4.05, 4.63, 50.58], [-3.9, 3.37, 48.46], [-1.87, 1.93, 48.35], [-1.72, 0.46, 46.36], [-4.03, 4.76, 46.4], [-3.89, 3.35, 44.39], [-1.85, 1.91, 44.39], [-1.72, 0.47, 42.4], [-4.04, 4.79, 42.4], [-3.89, 3.35, 40.41], [-1.85, 1.91, 40.41], [-1.72, 0.47, 38.42], [-4.04, 4.79, 38.42], [-3.89, 3.35, 36.43], [-1.85, 1.91, 36.43], [-1.72, 0.47, 34.45], [-4.04, 4.79, 34.44], [-3.9, 3.37, 32.45], [-1.89, 1.9, 32.45], [-1.82, 0.55, 30.34], [-4.09, 4.89, 30.56], [-4.07, 3.29, 28.74], [-1.97, 2.01, 28.35], [-5.7, 0.06, 49.88], [-3.69, -1.12, 50.58], [-3.54, -2.39, 48.46], [-5.86, 1.93, 48.35], [-5.71, 0.46, 46.36], [-3.67, -1.0, 46.4], [-3.53, -2.4, 44.39], [-5.84, 1.91, 44.39], [-5.72, 0.47, 42.4], [-3.68, -0.97, 42.4], [-3.53, -2.4, 40.41], [-5.84, 1.91, 40.41], [-5.72, 0.47, 38.42], [-3.68, -0.97, 38.42], [-3.53, -2.4, 36.43], [-5.84, 1.91, 36.43], [-5.72, 0.47, 34.45], [-3.68, -0.97, 34.44], [-3.5, -2.42, 32.4], [-5.82, 1.88, 32.45], [-5.68, 0.37, 30.45], [-3.63, -1.07, 30.36], [-7.76, 3.05, 28.43], [-5.79, 1.61, 28.43]], "relaxed_positions_A": [[-7.11, -0.85, 7.02], [-6.84, -0.64, 8.56], [-5.55, 0.34, 8.75], [-2.21, -0.0, 9.33], [-4.95, 3.63, 9.33], [-3.93, 1.55, 9.73], [-8.36, -1.79, 10.95], [-10.14, -0.25, 11.36], [-7.36, -3.93, 11.35], [-2.69, 2.49, 11.62], [-6.76, -0.59, 12.03], [-5.45, 0.4, 12.1], [-2.46, 2.67, 13.24], [-8.77, -2.11, 13.36], [-5.17, 0.62, 13.69], [-3.76, 3.33, 14.01], [-2.18, 1.24, 14.01], [-7.07, -0.82, 14.43], [-4.07, 1.44, 15.61], [-7.39, -2.7, 16.03], [-8.96, -0.61, 16.03], [-5.97, 0.01, 16.36], [-2.4, 2.71, 16.7], [-8.7, -2.05, 16.79], [-5.71, 0.21, 17.98], [-4.39, 1.2, 18.07], [-8.44, -1.85, 18.42], [-1.04, 0.86, 18.74], [-3.81, 4.52, 18.74], [-2.72, 2.47, 19.16], [-7.34, -1.03, 20.34], [-3.03, 0.59, 20.76], [-4.61, 2.68, 20.76], [-9.24, -2.46, 21.08], [-5.65, 0.26, 21.39], [-4.34, 1.24, 21.51], [-9.01, -2.27, 22.68], [-7.74, -1.23, 22.77], [-4.1, 1.38, 23.15], [-10.37, -1.69, 23.4], [-8.71, -3.71, 23.43], [-6.05, 0.01, 23.71], [-2.86, 2.16, 25.04], [-4.94, 3.46, 25.21], [-1.63, 0.12, 25.5], [-9.03, -1.99, 25.77], [-7.66, -1.17, 25.98], [-7.32, -1.18, 27.6], [-1.13, -0.85, 7.02], [-0.85, -0.64, 8.56], [-7.18, -5.42, 8.75], [-8.19, -0.0, 9.33], [-6.58, -2.12, 9.33], [-9.92, 1.55, 9.73], [-2.37, -1.79, 10.95], [-4.15, -0.25, 11.36], [-5.73, 1.83, 11.35], [-4.33, -3.27, 11.62], [-5.12, 5.17, 12.03], [-11.44, 0.4, 12.1], [-4.09, -3.09, 13.24], [-2.79, -2.11, 13.36], [-11.16, 0.62, 13.69], [-5.39, -2.43, 14.01], [-8.16, 1.24, 14.01], [-5.43, 4.94, 14.43], [-10.06, 1.44, 15.61], [-5.75, 3.06, 16.03], [-2.98, -0.61, 16.03], [-7.61, -5.75, 16.36], [-4.03, -3.05, 16.7], [-7.07, 3.71, 16.79], [-11.7, 0.21, 17.98], [-10.38, 1.2, 18.07], [-6.81, 3.9, 18.42], [-7.03, 0.86, 18.74], [-5.45, -1.23, 18.74], [-8.7, 2.47, 19.16], [-5.71, 4.73, 20.34], [-9.02, 0.59, 20.76], [-6.25, -3.08, 20.76], [-3.25, -2.46, 21.08], [-11.62, 0.26, 21.41], [-10.31, 1.25, 21.53], [-2.99, -2.21, 22.68], [-1.69, -1.21, 22.72], [-10.07, 1.41, 23.16], [-4.27, -1.55, 23.48], [-7.05, 2.14, 23.48], [-4.37, 5.7, 23.72], [-4.52, -3.34, 25.09], [-6.37, -1.88, 25.22], [-7.75, 0.38, 25.4], [-2.99, -2.03, 26.69], [-5.8, 4.39, 26.23], [-4.84, 4.52, 27.57], [-9.71, 0.04, 49.88], [-7.7, -1.14, 50.57], [-7.55, -2.41, 48.46], [-5.51, -3.85, 48.35], [-9.72, 0.44, 46.36], [-7.68, -1.02, 46.39], [-7.54, -2.42, 44.39], [-5.5, -3.86, 44.39], [-9.72, 0.46, 42.4], [-7.68, -0.98, 42.4], [-7.54, -2.42, 40.41], [-5.5, -3.86, 40.41], [-9.72, 0.46, 38.42], [-7.68, -0.98, 38.42], [-7.54, -2.42, 36.43], [-5.5, -3.86, 36.43], [-9.72, 0.46, 34.44], [-7.68, -0.98, 34.44], [-7.53, -2.47, 32.51], [-5.47, -3.86, 32.43], [-9.67, 0.51, 30.35], [-7.68, -0.97, 30.63], [-7.46, -2.54, 28.76], [-5.5, -3.97, 28.23], [-1.73, 0.04, 49.88], [-4.07, 4.62, 50.57], [-3.92, 3.35, 48.46], [-1.88, 1.91, 48.35], [-1.74, 0.44, 46.36], [-4.05, 4.74, 46.39], [-3.91, 3.34, 44.39], [-1.87, 1.9, 44.39], [-1.74, 0.46, 42.4], [-4.05, 4.77, 42.4], [-3.91, 3.34, 40.41], [-1.87, 1.9, 40.41], [-1.74, 0.46, 38.42], [-4.05, 4.77, 38.42], [-3.91, 3.34, 36.43], [-1.87, 1.9, 36.43], [-1.74, 0.46, 34.44], [-4.05, 4.77, 34.44], [-3.91, 3.36, 32.46], [-1.9, 1.89, 32.45], [-1.8, 0.56, 30.35], [-4.08, 4.91, 30.57], [-4.07, 3.31, 28.74], [-1.96, 2.04, 28.36], [-5.72, 0.04, 49.88], [-3.71, -1.14, 50.57], [-3.56, -2.41, 48.46], [-5.87, 1.91, 48.35], [-5.73, 0.44, 46.36], [-3.69, -1.02, 46.39], [-3.55, -2.42, 44.39], [-5.86, 1.9, 44.39], [-5.73, 0.46, 42.4], [-3.69, -0.98, 42.4], [-3.55, -2.42, 40.41], [-5.86, 1.9, 40.41], [-5.73, 0.46, 38.42], [-3.69, -0.98, 38.42], [-3.55, -2.42, 36.43], [-5.86, 1.9, 36.43], [-5.73, 0.46, 34.44], [-3.69, -0.98, 34.44], [-3.5, -2.42, 32.4], [-5.83, 1.86, 32.44], [-5.65, 0.38, 30.43], [-3.62, -1.08, 30.33], [-7.74, 3.06, 28.4], [-5.76, 1.59, 28.37]], "largest_force_eV_per_A": 0.034}, "notes_on_the_results": {"warnings": ["In r²SCAN's narrower gaps the two crystals' bands overlap, so charge that passes between them may make the offsets too small."]}, "run_times": ["structure search with the learned potential PET-MAD and D3 (168 atoms): 520 s on 16 vCPUs (AMD EPYC).", "r²SCAN+rVV10 potentials and edges of a bulk crystal in our DFT code, 2 runs (4 to 12 atoms): 6 to 7 s each on 16 vCPUs (Intel Xeon).", "HSE06 band edges of a bulk crystal in our DFT code, 2 runs (4 to 12 atoms): 9 to 11 s each on 16 vCPUs (AMD EPYC, Intel Xeon).", "r²SCAN+rVV10 relaxation of a slab in our DFT code, 7 runs (72 to 168 atoms): 30 to 435 s each on 16 vCPUs (AMD EPYC, Intel Xeon).", "r²SCAN+rVV10 single point of a slab in our DFT code, 7 runs (72 to 168 atoms): 45 to 325 s each on 16 vCPUs (AMD EPYC, Intel Xeon)."]}